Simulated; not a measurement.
{"formula": "AgTeO4", "space_group": "Pca2_1", "property": "effective masses", "method": {"name": "r²SCAN without spin–orbit coupling or phonons, as the bare bands' conductivity masses, averaged over each edge's carriers at 300 K", "program": "The DFT code and BoltzTraP2 26.3.1", "known_error": "We have no test on magnets, whose masses depend strongly on the functional."}, "notes": ["A carrier's mass is the harmonic mean over directions.", "The distance to the next band is the least at one k-point, among the states within 0.1 eV of the edge.", "Spin–orbit coupling on its heavy atoms can change the masses markedly.", "The moments are held in their order, which a real crystal may have lost at 300 K. Another order, even of nearly the same energy, can halve or double a heavy mass.", "Coordinates of k are in the reciprocal axes of the conventional cell.", "The remaining notes are on the crystal's structure and ground state.", "r²SCAN can choose the wrong magnetic order, or give one to a crystal that really has none."], "caution": "Some of these results are doubtful; see the notes after them.", "values": {"electron_mass_mₑ": 2.4, "electron_masses_by_direction_mₑ": {"along a": 1.8, "along b": 2.3, "along c": 3.8}, "electron_density_of_states_mass_mₑ": 3.8, "effective_density_of_conduction_states_at_300_K_per_cm3": 1.9e+20, "conduction_bottom_at": "near k = (0.41, 0.07, 0.02)", "distance_to_the_next_conduction_band_of_its_spin_eV": 0.0, "hole_mass_mₑ": 2.2, "hole_masses_by_direction_mₑ": {"along a": 1.8, "along b": 2.5, "along c": 2.6}, "hole_density_of_states_mass_mₑ": 2.3, "effective_density_of_valence_states_at_300_K_per_cm3": 8.8e+19, "valence_top_at": "zone-boundary point k = (0.5, 0.5, 0)", "distance_to_the_next_valence_band_of_its_spin_eV": 0.02}, "structure": {"cell": {"a": 5.428, "b": 4.854, "c": 11.11}, "sites": [["Ag", "4a", 0.2282, 0.2458, 0], ["Te", "4a", 0.0889, 0.7508, 0.2442], ["O", "4a", 0.0513, 0.6088, 0.0851], ["O", "4a", 0.091, 0.8886, 0.4041], ["O", "4a", 0.1219, 0.9471, 0.6869], ["O", "4a", 0.2104, 0.4443, 0.7963]], "relaxed_in": "r²SCAN", "starting_structure": "a guess, made by putting other elements into another crystal's structure, and relaxing or resizing it with learned potentials"}, "ground_state": {"method": "r²SCAN", "program": "dft", "energy_above_hull_meV_per_atom": 15, "magnetic_order": "antiferromagnetic"}, "notes_on_the_results": {"notes": ["The gap of these bands, 0.30 eV, is well under HSE06's, 1.66, so their edges may be other states than the real ones, or have other shapes.", "The remaining notes are on the crystal's structure and ground state.", "The crystal's relaxation began in space group P2_1/c with 24 atoms in the primitive cell, and didn't keep that symmetry.", "The crystal lies 15 meV per atom above another structure of this formula, one built by analogy with a form of AgNpO₄, in space group P2_1/c.", "Without a U, the gap in r²SCAN of a compound with moments on an open d shell can be several times too narrow."]}, "run_times": {"this_property": ["r²SCAN single point with band energies, 7 runs (24 atoms, 128 k-points, spin-polarised): from 39 s (bands at 1 k-point) to 2.9 min (bands at 320 k-points) on 16 vCPUs (AMD EPYC), summing to 11 min.", "BoltzTraP2, band interpolation and Boltzmann transport (24 atoms, 8 bands, 612 irreducible k-points): 20 s on 4 vCPUs (Intel Xeon).", "Together these used 3.1 vCPU-hours."]}}